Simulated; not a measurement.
{"reaction": "NbHCp2 + SiH4 → NbH2(SiH3)Cp2", "what": "Oxidative addition in the gas: the metal inserts into the Si–H bond of SiH4.", "abbreviations": {"Cp": "cyclopentadienyl, C5H5"}, "about": "One reaction of two uncharged molecules in the gas. The first is a precursor for atomic layer or chemical vapour deposition, a fragment of one or the product of its earlier exchanges, and the other a co-reactant, etchant, by-product or radical that it may meet. Such reactions run where doses overlap, and are only analogues of those on a surface. The reaction was listed by rule, so the same pair may react faster in another way, and its molecules may never have been made. Each is taken as a monomer, though some, such as BH3 and many of Al's, dimerise. Formulas show which atoms are joined, and no multiple bonds.", "method": {"program": "PySCF 2.15.1, in Gaussian basis sets with density fitting. Elements beyond Kr have scalar-relativistic core potentials, and lighter ones no relativity.", "search": "The learned potential OrbMol-v2 searched each molecule's shapes, conformers and spins. It sought the path from random guesses with the bonds half made, and by drawing the free molecules together, and followed each saddle down on both sides. Isomers of one complex are taken to interconvert freely.", "structures": "The lowest few forms of each molecule and the lowest path's saddles were relaxed in ωB97X-D3(BJ), in def2-TZVP with def2-SVP on C and H. So were that path's intermediates, and the reactants' complex and the deepest one where the potential binds them by over 34 kJ/mol, in one whole spin. That functional also gave the harmonic vibrations (by finite differences), the dipoles, the Mayer bond orders and the Hirshfeld charges, whose free atoms are spherical, spin-restricted Hartree–Fock ones.", "energies": "Single points on those structures in def2-TZVPD, with no counterpoise correction. ωB97M-V is the main method, and each molecule has the spin that is lowest in it. Open shells are unrestricted, and so is a singlet saddle, pair's complex or molecule with a partly filled d shell, where ωB97X-D3(BJ) finds that lower. Those states were tested for stability only in that functional, from which the others start. The d⁰ molecules of Cr, Ru and Os were tested too, unless a doubt says otherwise, but are taken as open shells only where all four functionals prefer that by 8 kJ/mol or more, since exact exchange favours it. Other singlet molecules are restricted and untested. r²SCAN has no exact exchange, and usually puts barriers too low. Spin–orbit coupling is left out, but for the levels of free O, OH and halogen atoms, which are from separate first-order PBE0 runs in our DFT code.", "thermal_terms": "Ideal gases at 1 bar, of rigid rotors with unscaled harmonic vibrations, each in one conformer. The entropy of modes under about 100 cm⁻¹ is damped by Grimme's formula. All the methods share these terms.", "rates": "Transition-state theory from the free reactants over each saddle, with Eckart's tunnelling. That is in series with their meeting, as hard spheres 5 Å across, and with the products' parting, by detailed balance with such a meeting (or for a single product, with its falling apart at kT/h). They're forward rates, in the limit of high pressure, with any complex in a steady state. An error of 10 kJ/mol changes one eightfold at 300 °C. The shared entropies' error can be tenfold too, and isn't in the spread."}, "known_errors": ["Against measurements on small molecules, ωB97M-V missed three of our five marks. Its reaction enthalpies are off by 7 kJ/mol on average (8%) in 27 cases with no transition metal, which passed, and by 20 (24%) in 14 with one, which missed. Its 16 rates of abstraction are off threefold on average, which passed. Its 12 other rates are off twentyfold, and their changes between like cases by 106%, which missed. The worst are its only two of transition metals: Ti(NMe2)4 with NH3 is ten million times too slow, for no known reason, and Fe(CO)4 with H2, which changes spin, 20,000 times too fast. Its 20 activation energies are off by 7 kJ/mol (42%), which missed. In that order CCSD(T), which lacks that Ti case, is off by 6%, 16%, elevenfold, eightfold and 21%. Four more cases have no calculated rate. Nearly all the rates are of silanes and germanes, and none is of Mo, W, Ru, Rh or Ir, nor of an exchange between centres, a silylation, an addition to an oxo or a transfer of O.", "In 47 random cases with a rate, most of them small, a separate search from other random starts gave one over ten times higher in 1 (2%), by 300,000 times, and over ten times lower in 2.", "DFT refines only the potential's lowest saddle for a stage, unless that fails. "], "molecules": {"NbHCp2": {"spin": "triplet", "other_spins_over_it_kJ_mol": {"singlet, as one determinant that mixes spins (⟨S²⟩ is 1.00 in ωB97M-V), so the pure spin's gap can be twice this": {"ωB97M-V": 26.4, "PW6B95-D3(BJ)": 23.9, "PBE0-D3(BJ)": 23.8, "r²SCAN-D4": 21.6}}, "charges_e": ["Nb +0.39"], "dipole_D": 1.77, "symmetry_number": 2}, "SiH4": {"spin": "singlet", "reacting_bonds": ["Si–H 1.48 Å, order 0.96"], "charges_e": ["Si +0.29"], "dipole_D": 0.0, "symmetry_number": 12}, "NbH2(SiH3)Cp2": {"spin": "singlet", "reacting_bonds": ["Nb–Si 2.55 Å, order 0.87", "Nb–H 1.73 Å, order 0.87"], "charges_e": ["Nb +0.39"], "dipole_D": 3.93, "symmetry_number": 1}}, "the_parted_bond_in_the_product": "Si–H 3.66 Å, order 0.00", "reaction_enthalpy_at_298_K_kJ_mol": {"ωB97M-V": -114.3, "PW6B95-D3(BJ)": -130.3, "PBE0-D3(BJ)": -130.0, "r²SCAN-D4": -121.8, "range": "16.0 kJ/mol, 13% of their mean size", "signs": "agree"}, "of_which_zero_point_kJ_mol": 15.3, "reaction_entropy_at_298_K_J_mol_K": -176.9, "ωB97M-V_reaction_free_energy_at_1_bar_kJ_mol": {"100 °C": -48.4, "200 °C": -31.0, "300 °C": -13.8, "400 °C": 3.1}, "paths": [{"whole_spin": "singlet", "tries": 76, "path": "The lowest found. A lower one may exist.", "stages": [{"no_barrier": "On the potential the free reactants can fall together into the product with no barrier. ωB97X-D3(BJ) single points at 22 places on that approach, from +37 to -152 kJ/mol over those molecules in their lowest spins, show none over 4 kJ/mol, though one between two of them wouldn't show, and that functional and basis tend to bind more than ωB97M-V does."}]}, {"whole_spin": "triplet", "tries": 280, "path": "The lowest found, which DFT didn't confirm whole, so it has no rate. A lower one may exist.", "stages": [{"no_saddle_in_DFT": "The potential has one between the reactants' complex and an intermediate with both the old and the new bonds. DFT converged no saddle from it.", "electronic_energy_of_the_potentials_saddle_over_the_free_reactants_kJ_mol": {"ωB97M-V": 103.7, "PW6B95-D3(BJ)": 90.4, "PBE0-D3(BJ)": 90.8, "r²SCAN-D4": 90.6, "range": "13.3 kJ/mol, 14% of their mean size", "signs": "agree"}}, {"no_saddle_in_DFT": "The potential has one between an intermediate with both the old and the new bonds and the product. DFT converged one from it, but its descents didn't reach those minima.", "electronic_energy_of_the_potentials_saddle_over_the_free_reactants_kJ_mol": {"ωB97M-V": 123.6, "PW6B95-D3(BJ)": 106.3, "PBE0-D3(BJ)": 105.7, "r²SCAN-D4": 105.8, "range": "17.9 kJ/mol, 16% of their mean size", "signs": "agree"}}], "lowest_complexes_found": [{"what": "an intermediate with both the old and the new bonds", "enthalpy_over_the_free_reactants_at_298_K_kJ_mol": {"ωB97M-V": 73.0, "PW6B95-D3(BJ)": 58.8, "PBE0-D3(BJ)": 55.1, "r²SCAN-D4": 54.0, "range": "19.0 kJ/mol, 32% of their mean size", "signs": "agree"}, "entropy_at_298_K_J_mol_K": -137.7, "parting": ["Si–H 1.73 Å, order 0.43"], "forming": ["Nb–Si 2.65 Å, order 0.53", "Nb–H 1.80 Å, order 0.53"], "other_bonds_between_the_two": ["H–Si 1.73 Å, order 0.42"], "charge_on_the_first_reactants_atoms_e": 0.19, "spin_on_them": 1.84}]}], "rates": {"whole_spin": "singlet", "no_saddle": "The methods enter only by the reaction's free energy, so their agreement says nothing of the rate's error.", "°C": [100, 200, 300, 400], "log10_rate_constant_cm3_per_molecule_and_s": {"hard spheres": [-9.4, -9.3, -9.3, -9.3]}, "ωB97M-V_log10_chance_per_collision": [0.0, 0.0, 0.0, 0.0], "ωB97M-V_limited_at_300_°C_by": "the reactants' meeting, so this is only a ceiling, and the need to line up can make the real rate far lower"}, "doubts": ["A single product has to lose its energy in collisions, so at a reactor's low pressure the rate can be far lower, or the product may fall apart in another way.", "Some of these results are doubtful; see the notes after them."], "notes_on_the_results": {"doubts": ["The rate is the singlet path's, which the reactants in their lowest spins can reach only by a change of spin. That crossing wasn't calculated, and can make it far slower."]}, "run_times": ["search over shapes, conformers and spins, with the learned potential OrbMol-v2, 2 runs (5 to 22 atoms): 13 to 306 s each on 4 vCPUs (AMD EPYC, Intel Xeon).", "ωB97X-D3(BJ) relaxations and vibrations, and single points in four functionals, in PySCF, 3 runs (22 to 27 atoms): 4,218 to 5,531 s each on 8 vCPUs (AMD EPYC).", "ωB97X-D3(BJ) relaxations and vibrations, and single points in four functionals, in PySCF (5 atoms): 24 s on 4 vCPUs (AMD EPYC).", "search over shapes, conformers and spins, with the learned potential OrbMol-v2 (27 atoms): 236 s on 16 vCPUs (AMD EPYC).", "search for a reaction's path, with the learned potential OrbMol-v2, 3 runs (27 atoms): 837 to 2,502 s each on 16 vCPUs (AMD EPYC, Intel Xeon).", "ωB97X-D3(BJ) single points along a path, in PySCF (27 atoms): 2,637 s on 8 vCPUs (Intel Xeon).", "ωB97X-D3(BJ) saddle search and vibrations, and single points in four functionals, in PySCF, 2 runs (27 atoms): 17,516 to 24,481 s each on 8 vCPUs (AMD EPYC, Intel Xeon).", "ωB97X-D3(BJ) relaxation of a complex, its vibrations, and single points in four functionals, in PySCF (27 atoms): 7,989 s on 8 vCPUs (Intel Xeon)."]}